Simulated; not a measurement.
{"material": "amorphous Si₇₉Al₂₁ oxynitride with 14% N", "family": "silicate, aluminate and oxynitride glasses", "design": {"Al": 21, "Mg": 0, "Sr": 0, "La": 0, "Y": 0, "Sc": 0, "Ta": 0, "Ti": 0, "nitrogen": 14}, "nominal_atomic_percent": {"Si": 28.51, "Al": 7.58, "O": 54.97, "N": 8.95}, "method": "One small cell of this glass, which a learned potential quenched from the melt. r²SCAN in the DFT code relaxed the atoms without spin, in a cell whose volume the potential had set, and HSE06 was run on the result. A gap lies between a cell's highest filled and lowest empty levels at Γ, so tail and defect states count. The formation energy is from the elements' crystals and O₂ and N₂ molecules, with no correction. The quench is many orders of magnitude faster than any real melt's, and the glass has no hydrogen or pores, so a deposited film may be denser or lighter. This composition may crystallise, unmix or lose nitrogen when it is really melted.", "check_against_measurements": "None of these values has been checked against measurements.", "atoms_in_the_cell": {"Al": 7, "N": 7, "O": 44, "Si": 22}, "shows_crystalline_order": false, "formation_energy_ev_per_atom": -2.654, "r2scan_gap_ev": 4.488, "hse06_gap_ev": 5.48, "relaxation": {"converged": true, "steps": 11, "energy_change_ev": -0.158, "largest_force_left_ev_per_angstrom": 0.025}, "structure_from_the_learned_potential": {"cubic_cell_side_angstrom": 10.278, "positions_angstrom": {"Al": [[1.83, 6.872, 7.448], [8.801, 4.375, 2.012], [0.001, 0.145, 3.546], [2.635, 7.095, 0.016], [7.351, 6.37, 4.136], [0.704, 8.257, 5.278], [5.357, 4.232, 5.245]], "N": [[1.38, 1.763, 3.548], [1.581, 4.729, 2.804], [5.969, 7.618, 8.746], [6.546, 0.115, 4.931], [7.468, 8.114, 3.529], [1.124, 8.331, 9.832], [4.922, 9.806, 7.449]], "O": [[1.059, 2.706, 7.871], [2.212, 5.381, 0.197], [4.826, 7.448, 6.164], [4.256, 7.427, 0.556], [5.632, 0.955, 2.461], [3.246, 0.972, 1.545], [3.884, 0.604, 4.402], [4.945, 2.951, 0.79], [9.459, 9.373, 4.947], [1.743, 7.501, 1.827], [0.844, 10.215, 1.753], [3.319, 6.657, 3.716], [3.267, 7.439, 8.368], [8.617, 0.374, 3.096], [3.874, 4.993, 5.824], [0.296, 0.18, 8.239], [7.362, 8.803, 6.845], [6.859, 3.211, 9.193], [1.18, 5.319, 7.574], [9.532, 3.472, 3.319], [8.818, 8.469, 8.903], [8.322, 5.685, 5.376], [2.362, 7.296, 5.857], [6.635, 3.983, 6.724], [1.532, 9.607, 4.323], [7.104, 1.253, 7.316], [2.78, 0.812, 8.698], [5.869, 5.555, 4.289], [9.443, 8.263, 1.579], [0.576, 7.011, 4.059], [5.065, 0.601, 10.006], [5.804, 5.339, 0.053], [1.436, 2.741, 0.974], [5.428, 2.643, 4.605], [7.39, 3.643, 1.414], [9.998, 4.701, 0.798], [1.95, 0.975, 6.223], [8.245, 5.982, 2.557], [6.989, 7.567, 0.849], [0.945, 3.76, 5.412], [0.516, 8.106, 7.15], [7.965, 6.211, 7.846], [4.823, 2.227, 7.846], [9.213, 3.964, 7.158]], "Si": [[8.063, 5.007, 6.78], [5.423, 1.131, 4.085], [0.766, 3.536, 3.822], [5.696, 6.968, 0.046], [8.053, 7.559, 2.045], [4.387, 0.769, 8.516], [0.669, 8.593, 1.149], [1.498, 1.176, 7.774], [1.786, 6.428, 3.168], [3.748, 6.527, 5.297], [1.269, 4.421, 1.074], [0.087, 8.873, 8.574], [1.755, 1.43, 1.832], [7.925, 9.609, 4.156], [4.775, 1.374, 1.146], [2.332, 0.728, 4.697], [6.454, 10.152, 6.627], [6.261, 3.821, 0.325], [6.397, 2.648, 7.776], [4.697, 8.068, 7.688], [0.566, 3.973, 6.995], [7.562, 7.775, 8.11]]}}, "structure_relaxed_by_dft": {"cubic_cell_side_angstrom": 10.278, "positions_angstrom": {"Al": [[1.966, 6.793, 7.331], [8.75, 4.367, 2.035], [0.005, 0.144, 3.559], [2.645, 7.062, 0.018], [7.215, 6.406, 4.133], [0.82, 8.238, 5.265], [5.302, 4.241, 5.322]], "N": [[1.346, 1.761, 3.548], [1.56, 4.713, 2.79], [6.003, 7.613, 8.752], [6.572, 0.152, 4.939], [7.467, 8.135, 3.551], [1.144, 8.319, 9.838], [4.931, 9.818, 7.469]], "O": [[1.021, 2.694, 7.885], [2.181, 5.354, 0.169], [4.909, 7.455, 6.186], [4.264, 7.407, 0.557], [5.624, 0.997, 2.462], [3.224, 1.01, 1.57], [3.91, 0.711, 4.439], [4.913, 2.964, 0.782], [9.509, 9.371, 4.918], [1.754, 7.466, 1.818], [0.831, 10.201, 1.761], [3.359, 6.605, 3.649], [3.299, 7.411, 8.361], [8.624, 0.383, 3.09], [3.821, 4.989, 5.885], [0.305, 0.137, 8.184], [7.381, 8.844, 6.851], [6.862, 3.211, 9.238], [1.182, 5.309, 7.548], [9.504, 3.479, 3.342], [8.873, 8.429, 8.862], [8.168, 5.539, 5.265], [2.498, 7.304, 5.779], [6.593, 3.988, 6.768], [1.579, 9.625, 4.31], [7.086, 1.275, 7.337], [2.762, 0.81, 8.692], [5.625, 5.756, 4.453], [9.466, 8.198, 1.616], [0.611, 6.976, 4.075], [5.021, 0.59, 10.033], [5.862, 5.359, 0.098], [1.345, 2.724, 0.966], [5.502, 2.715, 4.57], [7.336, 3.586, 1.489], [9.943, 4.73, 0.822], [1.955, 1.002, 6.213], [8.092, 5.967, 2.558], [6.979, 7.635, 0.865], [0.945, 3.735, 5.41], [0.631, 8.054, 7.139], [7.992, 6.251, 7.727], [4.809, 2.234, 7.887], [9.204, 3.968, 7.127]], "Si": [[8.036, 4.987, 6.732], [5.458, 1.183, 4.082], [0.743, 3.541, 3.817], [5.719, 6.982, 0.058], [8.04, 7.558, 2.067], [4.373, 0.773, 8.535], [0.679, 8.558, 1.15], [1.486, 1.17, 7.759], [1.818, 6.4, 3.173], [3.948, 6.485, 5.192], [1.219, 4.423, 1.07], [0.147, 8.823, 8.538], [1.717, 1.426, 1.829], [7.951, 9.628, 4.161], [4.751, 1.397, 1.152], [2.345, 0.753, 4.684], [6.453, 10.179, 6.639], [6.253, 3.819, 0.369], [6.382, 2.655, 7.829], [4.719, 8.061, 7.69], [0.557, 3.963, 6.984], [7.581, 7.783, 8.092]]}}, "run_times": ["a learned potential's quench at 7 K/ps in LAMMPS, 4 melts to a run, 4 runs (399 atoms): 4,101 to 4,841 s each on 4 vCPUs (AMD EPYC).", "a learned potential's quench of 6 small cells in LAMMPS (83 atoms): 372 s on 4 vCPUs (AMD EPYC).", "r²SCAN relaxation, 6 runs (78 to 83 atoms): 25 to 75 s each on 16 vCPUs (AMD EPYC, Intel Xeon).", "r²SCAN single point, 6 runs (78 to 83 atoms): 6 to 17 s each on 16 vCPUs (AMD EPYC, Intel Xeon).", "HSE06 single point, 6 runs (78 to 83 atoms): 13 to 30 s each on 16 vCPUs (AMD EPYC, Intel Xeon)."]}